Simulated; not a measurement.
{"material": "R-3m Bi(0001) on P4/nmm Bi₂OS₂(001)", "family": "metals on semiconductors and insulators", "design": {"substrate": "Bi2OS2", "film": "Bi", "fit": 1}, "method": "One abrupt interface between two stoichiometric slabs in vacuum, at 0 K, with the film strained to the substrate. Indices are on the axes of each space group's standard setting. Each crystal was relaxed beforehand in r²SCAN+rVV10 in VASP. The learned potential PET-MAD ranked its faces and endings, and with D3 chose the arrangement, and but for magnetic metals and some other magnets set the film's thinning and inner displacements and each slab's far face, which DFT holds as they are. r²SCAN+rVV10 in our DFT code (PAW, 480 eV, dipole correction) relaxed up to 6 Å on each side of the interface, and the same atoms of each slab alone, for up to three pairs of endings. The values are those of the pair with the highest work of separation less the cost of its two cuts, which is the potential's less what the bare slabs gain in DFT. Band edges are those of the unstrained bulk crystals in HSE06, plus any spin–orbit shift, lined up by the atoms' potentials in each slab's middle, and followed to the interface along any field there. The spin–orbit shifts of Bi₂OS₂ are HSE06's own, on that build. They're how far the whole zone's edges move, against the mean potential, when the coupling is turned on.", "check_against_measurements": {"summary": "The barriers were compared with published measurements on 249 pairs, whatever face was measured and with a pair's two barriers related by its measured gap, and were 0.45 eV off for electrons and 0.53 for holes (root mean square), with the largest misses on wide gaps. Their differences between two substrates under one metal beat predicting none, though for electrons only narrowly without the gaps of over 5 eV, but those between two metals on one substrate didn't: they were 0.44 eV off against 0.38, though 70% of those measured at 0.2 eV or more had the right sign. The works were compared with those of 62 pairs, mostly from liquid drops on ceramics or glass and then raised by 28% (the median by which the solid metals' calculated surface energies exceed their liquids' measured surface tensions), and were 0.76 J/m² too high on average, most of all on nitrides, SiC and diamond, and their differences were worse than predicting none (1.04 against 0.54 J/m²). The dipole is unchecked. Where two metals' barriers were calculated to differ by 0.65 eV or more, the measured difference was typically a third of that, so a ranking of metals is the calculation's, and may not hold in real contacts. The 25 electron barriers that were calculated at 0.6 eV or less, with 1.5 eV or more for holes, were 0.5 eV too low on average. About a fifth of the library was added after this comparison: most of its magnets, ordered alloys and semimetals, every crystal of over 24 atoms, and those with Pr, Nd or a noble gas. Eleven electron barriers with those metals, seven of them Cr's, were then 0.77 eV off, or 0.43 without Cr on BN, which was 2.2 eV too low. Three more were stopped unfinished.", "properties": {"electron barrier": {"bar": "missed, with an error in a change of substrate of 0.63 eV, against a bar of 0.40 and 1.31 for predicting no change", "least_change_taken_as_resolved": "0.65 eV"}, "hole barrier": {"bar": "missed, with an error in a change of substrate of 0.80 eV, against a bar of 0.40 and 1.71 for predicting no change", "least_change_taken_as_resolved": "0.8 eV"}}, "failed": {"a barrier's change between two metals on one substrate": "an error of 0.44 eV, against a bar of 0.40 and 0.38 for predicting no change", "work of separation": "an error in a change of 1.04 J/m², against a bar of 0.45 and 0.54 for predicting no change"}}, "known_limit": "Against measurements of liquid metals on crystals with a gap, this method's works of separation did worse than predicting no change. They are those of ideal, clean faces, and can be many times the measured ones, above all on diamond, SiC and nitrides.", "warnings": ["Nothing tests how far the two crystals would react in time, or whether this interface could be grown. Other faces, endings or oxygen contents can give very different values."], "caution": "Some of these results are doubtful; see the notes after them.", "substrate": {"formula": "Bi2OS2", "space_group": "P4/nmm", "lattice_lengths_A": [3.951, 3.951, 13.92], "face": "(001)", "cells_in_the_ending": 1, "outer_planes_before_relaxing": "S, Bi at 0.4 Å, S at 2.9 Å", "on_the_relaxed_bare_face": "each element's outermost atom lies at a depth of 0.0 Å for S, 0.3 Å for Bi and 5.4 Å for O", "hse06_gap_eV": 0.66, "r2scan_rvv10_gap_without_spin_orbit_coupling_eV": 1.16, "spin_orbit_coupling_included": true, "bare_ionisation_energy_eV": 5.43, "bare_electron_affinity_eV": 4.77}, "film": {"formula": "Bi", "space_group": "R-3m", "lattice_lengths_A": [4.524, 4.524, 12.052], "face": "(0001)", "cells_in_the_ending": 1, "outer_planes_before_relaxing": "Bi, Bi at 1.6 Å", "note": "The lattice lengths are the unstrained crystal's, and the bare levels the strained film's.", "bare_work_function_eV": 4.33}, "fit": "5 cells of Bi(0001) on 6 of Bi₂OS₂(001), with [10-10] along [100], in 93.7 Å² and 150 atoms; the film is strained by +4.8% and +0.9% in the plane and −3.8% along its normal", "values": {"electron_barrier_eV": null, "hole_barrier_eV": null, "work_of_separation_J_per_m2": 0.36, "shortest_distance_across_A": 3.57, "interface_dipole_eV": null}, "standard_errors": {"electron_barrier_eV": null, "hole_barrier_eV": null, "interface_dipole_eV": null}, "definitions": {"electron_barrier_eV": "The substrate's conduction edge less the Fermi level.", "hole_barrier_eV": "The Fermi level less the substrate's valence edge.", "work_of_separation_J_per_m2": "The energy to part the interface into two relaxed slabs, with the film still strained.", "shortest_distance_across_A": "The shortest distance between an atom of the substrate and one of the film.", "interface_dipole_eV": "How far joining raises the film's levels against the substrate's, from where a common vacuum level puts them.", "standard_errors": "Rough allowances for tied endings, a field in a slab, charge in r²SCAN's bands or a semimetal's gap on the k-mesh. They aren't statistical, and leave out the method's own error."}, "search": ["the learned potential PET-MAD, with D3's dispersion, relaxed 32 placings, and has a work of separation of 0.34 J/m² for this one", "Bi₂OS₂ ends, before relaxing and in one cell of its face, in S, Bi at 0.4 Å, S at 2.9 Å", "Bi ends, before relaxing and in one cell of its face, in Bi, Bi at 1.6 Å"], "other_endings": [], "bonding": "shortest distance across 3.57 Å (Bi–Bi, the film's atom first); contacts within 1.17 times their covalent radii and 0.7 Å of both atoms' shortest: none", "structure": {"cell_A": [[-7.902, 0.0, 0.0], [-3.951, -11.852, 0.0], [0.0, 0.0, 51.2]], "symbols": "S Bi S Bi O O Bi S Bi S S Bi S Bi O O Bi S Bi S S Bi S Bi O O Bi S Bi S S Bi S Bi O O Bi S Bi S S Bi S Bi O O Bi S Bi S S Bi S Bi O O Bi S Bi S S Bi S Bi O O Bi S Bi S S Bi S Bi O O Bi S Bi S S Bi S Bi O O Bi S Bi S S Bi S Bi O O Bi S Bi S S Bi S Bi O O Bi S Bi S S Bi S Bi O O Bi S Bi S Bi Bi Bi Bi Bi Bi Bi Bi Bi Bi Bi Bi Bi Bi Bi Bi Bi Bi Bi Bi Bi Bi Bi Bi Bi Bi Bi Bi Bi Bi", "substrate_atoms": 120, "positions_from_the_learned_potential_A": [[-7.9, -5.92, 6.87], [-5.93, -7.9, 7.21], [-5.93, -7.9, 9.7], [-7.9, -5.93, 11.03], [-7.9, -7.9, 12.29], [-5.93, -5.93, 12.29], [-5.93, -7.9, 13.54], [-7.9, -5.93, 14.89], [-7.9, -5.93, 17.4], [-5.93, -7.9, 17.76], [-7.9, -5.93, 20.73], [-5.93, -7.9, 21.1], [-5.93, -7.9, 23.6], [-7.9, -5.93, 24.95], [-7.9, -7.9, 26.21], [-5.93, -5.93, 26.21], [-5.93, -7.9, 27.46], [-7.9, -5.93, 28.81], [-7.9, -5.92, 31.31], [-5.93, -7.9, 31.72], [-7.9, -1.97, 6.87], [-5.93, -3.95, 7.21], [-5.93, -3.95, 9.7], [-7.9, -1.98, 11.03], [-7.9, -3.95, 12.29], [-5.93, -1.98, 12.29], [-5.93, -3.95, 13.54], [-7.9, -1.98, 14.89], [-7.9, -1.98, 17.4], [-5.93, -3.95, 17.76], [-7.9, -1.98, 20.73], [-5.93, -3.95, 21.1], [-5.93, -3.95, 23.6], [-7.9, -1.98, 24.95], [-7.9, -3.95, 26.21], [-5.93, -1.98, 26.21], [-5.93, -3.95, 27.46], [-7.9, -1.98, 28.78], [-7.9, -1.97, 31.29], [-5.94, -3.95, 31.71], [-3.95, -5.92, 6.87], [-9.89, -7.9, 7.21], [-9.88, -7.9, 9.7], [-3.95, -5.93, 11.03], [-3.95, -7.9, 12.29], [-1.98, -5.93, 12.29], [-9.88, -7.9, 13.54], [-3.95, -5.93, 14.89], [-3.95, -5.93, 17.4], [-9.88, -7.9, 17.76], [-3.95, -5.93, 20.73], [-9.88, -7.9, 21.1], [-9.88, -7.9, 23.6], [-3.95, -5.93, 24.95], [-3.95, -7.9, 26.21], [-1.98, -5.93, 26.21], [-9.88, -7.9, 27.46], [-3.95, -5.92, 28.78], [-3.95, -5.93, 31.29], [-9.9, -7.9, 31.69], [-3.95, -1.97, 6.87], [-1.98, -3.95, 7.21], [-1.97, -3.95, 9.7], [-3.95, -1.98, 11.03], [-3.95, -3.95, 12.29], [-1.98, -1.98, 12.29], [-1.98, -3.95, 13.54], [-3.95, -1.98, 14.89], [-3.95, -1.98, 17.4], [-1.98, -3.95, 17.76], [-3.95, -1.98, 20.73], [-1.98, -3.95, 21.1], [-1.98, -3.95, 23.6], [-3.95, -1.98, 24.95], [-3.95, -3.95, 26.21], [-1.98, -1.98, 26.21], [-1.98, -3.95, 27.46], [-3.95, -1.98, 28.82], [-3.95, -1.98, 31.31], [-1.99, -3.96, 31.71], [-7.9, -9.87, 6.87], [-5.93, -11.85, 7.21], [-5.93, -11.85, 9.7], [-7.9, -9.88, 11.03], [-3.95, 0.0, 12.29], [-5.93, -9.88, 12.29], [-1.98, 0.0, 13.54], [-7.9, -9.88, 14.89], [-7.9, -9.88, 17.4], [-1.98, 0.0, 17.76], [-7.9, -9.88, 20.73], [-1.98, 0.0, 21.1], [-1.98, 0.0, 23.6], [-7.9, -9.88, 24.95], [-3.95, 0.0, 26.21], [-5.93, -9.88, 26.21], [-1.98, 0.0, 27.46], [-7.9, -9.88, 28.82], [-7.9, -9.87, 31.31], [-1.98, -0.0, 31.72], [-3.95, -9.87, 6.87], [-9.89, -11.85, 7.21], [-9.88, -11.85, 9.7], [-3.95, -9.88, 11.03], [0.0, 0.0, 12.29], [-9.88, -9.88, 12.29], [-5.93, 0.0, 13.54], [-3.95, -9.88, 14.89], [-3.95, -9.88, 17.4], [-5.93, 0.0, 17.76], [-3.95, -9.88, 20.73], [-5.93, 0.0, 21.1], [-5.93, 0.0, 23.6], [-3.95, -9.88, 24.95], [0.0, 0.0, 26.21], [-9.88, -9.88, 26.21], [-5.93, 0.0, 27.46], [-3.95, -9.88, 28.77], [-3.95, -9.87, 31.28], [-9.9, -11.85, 31.69], [-1.57, -0.38, 44.33], [-2.86, -2.75, 42.79], [-8.08, -2.77, 40.3], [-1.47, -0.4, 38.78], [-6.65, -5.14, 36.34], [-7.94, -2.76, 34.85], [-5.52, -2.75, 44.33], [-6.81, -5.12, 42.79], [-4.13, -5.14, 40.3], [-5.42, -2.76, 38.78], [-2.7, -7.5, 36.37], [-3.99, -5.15, 34.85], [-5.52, -7.49, 44.33], [-6.81, -9.86, 42.79], [-4.13, -9.88, 40.3], [-5.42, -7.51, 38.78], [-6.65, -0.4, 36.37], [-3.97, -9.88, 34.87], [-9.47, -5.12, 44.33], [-2.86, -7.49, 42.79], [-8.08, -7.51, 40.3], [-9.37, -5.14, 38.78], [-6.66, -9.88, 36.32], [-7.96, -7.5, 34.83], [-9.47, -9.86, 44.33], [-6.81, -0.38, 42.79], [-4.13, -0.4, 40.3], [-9.37, -9.88, 38.78], [-2.7, -2.76, 36.34], [-4.01, -0.41, 34.83]], "relaxed_positions_A": [[-7.9, -5.92, 6.87], [-5.93, -7.9, 7.21], [-5.93, -7.9, 9.7], [-7.9, -5.93, 11.03], [-7.9, -7.9, 12.29], [-5.93, -5.93, 12.29], [-5.93, -7.9, 13.54], [-7.9, -5.93, 14.89], [-7.9, -5.93, 17.4], [-5.93, -7.9, 17.76], [-7.9, -5.93, 20.73], [-5.93, -7.9, 21.1], [-5.93, -7.9, 23.6], [-7.9, -5.93, 24.95], [-7.9, -7.9, 26.21], [-5.93, -5.93, 26.21], [-5.93, -7.9, 27.46], [-7.9, -5.92, 28.83], [-7.89, -5.92, 31.32], [-5.92, -7.9, 31.68], [-7.9, -1.97, 6.87], [-5.93, -3.95, 7.21], [-5.93, -3.95, 9.7], [-7.9, -1.98, 11.03], [-7.9, -3.95, 12.29], [-5.93, -1.98, 12.29], [-5.93, -3.95, 13.54], [-7.9, -1.98, 14.89], [-7.9, -1.98, 17.4], [-5.93, -3.95, 17.76], [-7.9, -1.98, 20.73], [-5.93, -3.95, 21.1], [-5.93, -3.95, 23.6], [-7.9, -1.98, 24.95], [-7.9, -3.95, 26.21], [-5.93, -1.98, 26.21], [-5.93, -3.95, 27.46], [-7.9, -1.97, 28.79], [-7.89, -1.97, 31.29], [-5.93, -3.95, 31.67], [-3.95, -5.92, 6.87], [-9.89, -7.9, 7.21], [-9.88, -7.9, 9.7], [-3.95, -5.93, 11.03], [-3.95, -7.9, 12.29], [-1.98, -5.93, 12.29], [-9.88, -7.9, 13.54], [-3.95, -5.93, 14.89], [-3.95, -5.93, 17.4], [-9.88, -7.9, 17.76], [-3.95, -5.93, 20.73], [-9.88, -7.9, 21.1], [-9.88, -7.9, 23.6], [-3.95, -5.93, 24.95], [-3.95, -7.9, 26.21], [-1.98, -5.93, 26.21], [-9.88, -7.9, 27.46], [-3.95, -5.93, 28.79], [-3.94, -5.93, 31.29], [-9.9, -7.91, 31.64], [-3.95, -1.97, 6.87], [-1.98, -3.95, 7.21], [-1.97, -3.95, 9.7], [-3.95, -1.98, 11.03], [-3.95, -3.95, 12.29], [-1.98, -1.98, 12.29], [-1.98, -3.95, 13.54], [-3.95, -1.98, 14.89], [-3.95, -1.98, 17.4], [-1.98, -3.95, 17.76], [-3.95, -1.98, 20.73], [-1.98, -3.95, 21.1], [-1.98, -3.95, 23.6], [-3.95, -1.98, 24.95], [-3.95, -3.95, 26.21], [-1.98, -1.98, 26.21], [-1.98, -3.95, 27.46], [-3.95, -1.98, 28.83], [-3.94, -1.98, 31.32], [-1.98, -3.95, 31.67], [-7.9, -9.87, 6.87], [-5.93, -11.85, 7.21], [-5.93, -11.85, 9.7], [-7.9, -9.88, 11.03], [-3.95, 0.0, 12.29], [-5.93, -9.88, 12.29], [-1.98, 0.0, 13.54], [-7.9, -9.88, 14.89], [-7.9, -9.88, 17.4], [-1.98, 0.0, 17.76], [-7.9, -9.88, 20.73], [-1.98, 0.0, 21.1], [-1.98, 0.0, 23.6], [-7.9, -9.88, 24.95], [-3.95, 0.0, 26.21], [-5.93, -9.88, 26.21], [-1.98, 0.0, 27.46], [-7.9, -9.88, 28.84], [-7.89, -9.88, 31.33], [-1.97, -0.0, 31.68], [-3.95, -9.87, 6.87], [-9.89, -11.85, 7.21], [-9.88, -11.85, 9.7], [-3.95, -9.88, 11.03], [0.0, 0.0, 12.29], [-9.88, -9.88, 12.29], [-5.93, 0.0, 13.54], [-3.95, -9.88, 14.89], [-3.95, -9.88, 17.4], [-5.93, 0.0, 17.76], [-3.95, -9.88, 20.73], [-5.93, 0.0, 21.1], [-5.93, 0.0, 23.6], [-3.95, -9.88, 24.95], [0.0, 0.0, 26.21], [-9.88, -9.88, 26.21], [-5.93, 0.0, 27.46], [-3.95, -9.88, 28.77], [-3.94, -9.88, 31.27], [-9.9, -11.85, 31.65], [-1.59, -0.38, 44.31], [-2.87, -2.74, 42.77], [-8.1, -2.76, 40.27], [-1.48, -0.39, 38.73], [-6.67, -5.15, 36.37], [-7.95, -2.76, 34.83], [-5.54, -2.75, 44.31], [-6.82, -5.11, 42.77], [-4.15, -5.14, 40.27], [-5.43, -2.76, 38.73], [-2.72, -7.51, 36.39], [-4.0, -5.15, 34.83], [-5.54, -7.49, 44.31], [-6.82, -9.86, 42.77], [-4.15, -9.88, 40.27], [-5.43, -7.5, 38.73], [-6.67, -0.41, 36.4], [-3.98, -9.88, 34.84], [-9.49, -5.12, 44.31], [-2.87, -7.48, 42.77], [-8.1, -7.51, 40.27], [-9.38, -5.13, 38.73], [-6.67, -9.89, 36.34], [-7.98, -7.5, 34.8], [-9.49, -9.86, 44.31], [-6.82, -0.37, 42.77], [-4.15, -0.39, 40.27], [-9.38, -9.87, 38.73], [-2.72, -2.77, 36.37], [-4.03, -0.41, 34.8]], "largest_force_eV_per_A": 0.015}, "notes_on_the_results": {"warnings": ["Bi has few states at its Fermi level, which its faces, strain or doping can therefore move, and it's calculated without spin–orbit coupling.", "The comparison with measurements had no search of the whole zone, and took every spin–orbit shift from r²SCAN, so it doesn't test how the edges of Bi₂OS₂ are found here."], "why_null": "Values of electron_barrier_eV, hole_barrier_eV and interface_dipole_eV that aren't known to be sound are left out."}, "run_times": ["structure search with the learned potential PET-MAD and D3 (150 atoms): 219 s on 16 vCPUs (AMD EPYC).", "r²SCAN+rVV10 potentials and edges of a bulk crystal in our DFT code (10 atoms): 5 s on 16 vCPUs (AMD EPYC).", "HSE06 band edges of a bulk crystal in our DFT code (10 atoms): 9 s on 16 vCPUs (AMD EPYC).", "r²SCAN+rVV10 relaxation of a slab in our DFT code, 3 runs (30 to 150 atoms): 34 to 349 s each on 16 vCPUs (AMD EPYC).", "r²SCAN+rVV10 single point of a slab in our DFT code, 2 runs (120 to 150 atoms): 118 to 247 s each on 60 vCPUs (AMD EPYC, Intel Xeon).", "r²SCAN+rVV10 single point of a slab in our DFT code (30 atoms): 30 s on 16 vCPUs (AMD EPYC).", "HSE06 band edges of Bi₂OS₂, at listed points and over the zone, in our DFT code (10 atoms): 23 s on 16 vCPUs (Intel Xeon).", "HSE06 band edges of Bi₂OS₂ over the zone, without and with spin–orbit coupling, each started from r²SCAN, in our DFT code (10 atoms): 63 s on 16 vCPUs (Intel Xeon)."]}